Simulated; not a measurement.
{"formula": "La2MgTe4", "space_group": "I-42d", "property": "band gap", "method": {"name": "HSE06, without phonons or spin–orbit coupling, but for the values that name the coupling", "program": "dft", "known_error": "In our tests on 150 semiconductors to which it gave 1 to 4 eV, HSE06 missed the measured gap by 0.3 eV on average, and was up to about 1 eV too narrow in ionic ones."}, "notes": ["The change that spin–orbit coupling makes to the gap is from HSE06 made self-consistent with it.", "In our tests on 16 gaps under 4 eV, HSE06 with the coupling was 0.2 eV narrower than measured on average, and it can be 1 eV narrower in an ionic crystal."], "structure": {"cell": {"a": 9.357, "c": 10.041}, "sites": [["Mg", "4a", 0, 0, 0], ["La", "8d", 0.379, 0.25, 0.125], ["Te", "16e", 0.0692, 0.1986, 0.3058]], "relaxed_in": "r²SCAN+rVV10", "starting_structure": "a guess, made by putting other elements into a known structure and scaling its cell"}, "values": {"band_gap_eV": 1.57, "gap_type": "direct", "valence_top_at": "Γ", "conduction_bottom_at": "Γ", "least_direct_gap_eV": 1.57, "band_gap_with_spin_orbit_eV": 1.28, "least_direct_gap_with_spin_orbit_eV": 1.28}, "ground_state": {"method": "r²SCAN+rVV10", "program": "dft", "energy_above_hull_meV_per_atom": 87, "band_gap_eV": 1.34, "band_gap_with_spin_orbit_eV": 1.08, "magnetic_order": "none"}, "run_times": {"this_property": ["HSE06 single point with band energies (14 atoms, 32 k-points, bands at 1 k-point): 34 s on 16 vCPUs (AMD EPYC).", "HSE06 single point (14 atoms, 2×2×2 k-mesh): 12 s on 16 vCPUs (AMD EPYC).", "HSE06+SOC single point (14 atoms, 2×2×2 k-mesh): 54 s on 16 vCPUs (AMD EPYC).", "Together these used 27 vCPU-minutes."]}}